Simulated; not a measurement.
{"what": "Reduction of Ge(IV) with 1 × chloride, at a net charge of −2, to Ge(II), with a proton for each electron", "ligand": {"name": "chloride", "as_a_neutral_molecule": "HCl", "SMILES_without_its_movable_protons,_and_with_its_donors_numbered": "[Cl-:1]"}, "about": "An equilibrium in water at 25 °C and infinite dilution, of the sort that decides what wet etches, cleans and polishes dissolve and keep in solution. A complex here has one central atom, and is given in its lowest form found, with whatever number of bound waters that has. Ions and ligands are crossed to fill series, so many of these species would really precipitate, polymerise or react further, or form too slowly to be seen, and none of that is considered.", "series": ["Reduction of M(IV) with 1 × chloride, at a net charge of −2, to M(II), with a proton for each electron", "Reduction of Ge(IV) with 1 × L, at a net charge of −2, to Ge(II), with a proton for each electron", "Reduction of Ge(IV) with n × chloride, at a net charge of −2, to Ge(II), with a proton for each electron", "Reduction of Ge(IV) with 1 × chloride, at a net charge of q, to Ge(II), with a proton for each electron"], "method": "The learned potential OrbMol-v2, with a cheap continuum and corrections from DFT, searched the number of bound waters, the donors, the protons' places, the shape and the conformation. The lowest forms were then relaxed in B3LYP-D4 by PySCF, in C-PCM water with SMD's radii, with def2-SVP on H to F, def2-TZVP on heavier atoms (less the main groups' f functions), and diffuse functions on N, chalcogens and halogens.", "no_result": "No stable form of Ge(IV) with 1 × chloride, at a net charge of −2, was found. As DFT relaxed it: in 6 attempts, a ligand came off the centre. That doesn't show that there is none.", "run_times": ["a search by a learned potential (OrbMol-v2, with a cheap continuum), with single points by B3LYP-D4 in C-PCM water in PySCF, 2 runs (3 to 12 atoms): 18 to 76 s each on 8 vCPUs (AMD EPYC).", "relaxation of the likeliest forms by B3LYP-D4 in C-PCM water, in PySCF (12 atoms): 179 s on 8 vCPUs (Intel Xeon).", "a search by a learned potential (OrbMol-v2, with a cheap continuum), with single points and forces by B3LYP-D4 in C-PCM water in PySCF, 2 runs (8 to 12 atoms): 68 to 127 s each on 8 vCPUs (AMD EPYC).", "relaxation of the likeliest forms by B3LYP-D4 in C-PCM water, in PySCF, 2 runs (3 to 8 atoms): 17 to 237 s each on 4 vCPUs (AMD EPYC).", "vibrations by B3LYP-D4 in C-PCM water, in PySCF, 3 runs (2 to 5 atoms): 5 to 43 s each on 4 vCPUs (AMD EPYC).", "def2-TZVPD single points in PySCF, in four functionals in SMD water, and in ωB97M-V also in C-PCM and a vacuum, 3 runs (2 to 5 atoms): 5 to 80 s each on 4 vCPUs (AMD EPYC).", "a search for forms with more bound waters by a learned potential (OrbMol-v2, with a cheap continuum), with single points by B3LYP-D4 in C-PCM water in PySCF (8 atoms): 20 s on 8 vCPUs (Intel Xeon).", "a search of outer waters by a learned potential (OrbMol-v2, with a cheap continuum) (41 atoms): 739 s on 32 vCPUs (AMD EPYC).", "relaxation with outer waters by B3LYP-D4 in C-PCM water, in PySCF (41 atoms): 620 s on 16 vCPUs (AMD EPYC).", "vibrations with outer waters by B3LYP-D4 in C-PCM water, in PySCF (41 atoms): 1,422 s on 32 vCPUs (AMD EPYC).", "def2-TZVPD single points in PySCF, in three functionals in SMD water (41 atoms): 567 s on 16 vCPUs (AMD EPYC).", "relaxation by B3LYP-D4 in C-PCM water, in PySCF (2 atoms): 17 s on 4 vCPUs (AMD EPYC)."]}